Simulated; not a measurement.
{"property": "binding of a point defect to a dislocation", "host": "Au", "host_structure": "fcc", "dislocation": "1/2⟨110⟩ edge dislocation", "burgers_vector": "1/2⟨110⟩, 2.89 Å long", "line": "⟨112⟩", "glide_plane": "{111}", "defect": "Ti in place of Au", "series": ["Substitutes for Au, and its vacancy, at the 1/2⟨110⟩ edge dislocation in Au, by defect", "Ti in place of Au at the dislocations of Au, by dislocation", "Substitutional Ti at the 1/2⟨110⟩ edge dislocation in fcc elements, by host"], "definition": "The defect's energy in the perfect crystal less that at its best place found at the core, each over the same cell without it, so that a positive value means attraction. The defect is defined by the atoms added and removed, and may take any shape.", "cell": "A periodic cell of 744 atoms, 10.0 Å long along the line, has two straight dislocations of opposite sign. Each lies 26 Å from the nearest other, and the cell was strained to cancel its mean normal stresses across the line, which leaves shear stresses of up to 0.5 GPa. Like dislocations repeat every 45 Å on a glide plane, which makes a split or spread core narrower than a lone one. One dislocation takes the defect.", "method": "Plane-wave PAW DFT in our DFT code, at 0 K, with no vibrations or spin–orbit coupling. Every run has a cutoff of 330 eV (the middle of its fade, and below the program's default for many elements), with our DFT code's larger frozen core for Au, and Gaussian smearing of 0.25 eV. PBEsol relaxed the structures, at its own lattice. The values in r²SCAN and RPBE are single points on those, scaled to each one's own volume. Each supercell's energy follows our DFT code's search for lower electronic states, magnetic ones included. The reference is a perfect supercell of 288 atoms with the same length along the line. Forces are under 0.02 eV/Å, with the atoms over 12 Å across the line from the defect held, on a 1×1×2 k-mesh that is shifted by a quarter step. Half-shifted meshes of 2×2×6 and 3×3×6 in the two cells, run from the same moments with no new search, change PBEsol's binding by +0.02 eV, which is added to each method's value. They also decide between places within 0.08 eV.", "search": "At the core the learned potential PET-MAD made 38 relaxations, from unlike sites and from random leaps. DFT relaxed 6 structures: the lowest of those and some sites picked for their strain or bonding. The perfect crystal was searched likewise, with 1 in DFT.", "known_errors": "This kind of calculation narrowly missed its check against measurements. r²SCAN gave 9 of 13 bindings within a factor of 1.5 (median error 18%), while H in Al, N in Fe, O in Ta and Ag in Al were 36 to 70% too weak. Differences between like cases had 13 of 16 signs right, but a median error of 53%, where 50% was allowed. That covers only the hosts Al, Fe, Ni, Cu, Ag, Ta and W. In a test with embedded-atom potentials, this cell bound a vacancy 16% more strongly in Al and 26% more strongly in Cu than a cell over twice as wide. In 5 DFT repeats, a line at least half as long again changed the binding by 0.015 eV (3%) on average. In 11 random cases, a search twice as wide and from another seed changed none by over 0.03 eV (3%). On nine bindings in Al, Cu, Mo and W, eight of them in smaller cells, r²SCAN in VASP differed by 0.012 eV (2%) on average, and by at most 0.035 eV (9%). On 27 in Al, Nb and Ta it differed by 0.029 eV (4%) on average, and most for Fe, whose moments differed too: by 0.12 eV (14%) in Ta, and by 0.23 eV in Nb, where our DFT code found no binding. In 58 tests of r²SCAN, PBEsol and RPBE on small cells, these settings gave forces within 0.5% of those at 600 eV with the default cores.", "doubts": ["Some of these results are doubtful; see the notes after them."], "binding_energy_eV": {"PBEsol": -0.03, "r²SCAN": 0.0, "RPBE": 0.01}, "agreement": "At least one is within 0.03 eV of zero, so the sign is unsure. They span 0.04 eV, or 300% of their mean size.", "by_place": {"about": "PBEsol's binding at each unlike place that it relaxed, on the relaxations' mesh, plus the finer meshes' change of the best place's binding. So the other rows can be 0.1 eV off.", "columns": ["x from the core's middle (Å)", "y", "the clean site's volume (% over the crystal's)", "nearest atoms", "binding (eV)"], "rows": [[0.0, -0.9, -1.0, "12 Au at 2.72–2.94 Å", -0.03], [15.3, -0.4, 0.0, "12 Au at 2.82–2.87 Å", 0.02, "between the dislocations"], [-1.4, -0.9, -1.1, "12 Au at 2.72–3.04 Å", -0.03], [-5.5, -0.9, -1.3, "11 Au at 2.71–2.88 Å", -0.04], [-4.2, -0.9, -1.4, "11 Au at 2.72–2.90 Å", -0.05], [-4.7, 1.5, 5.3, "13 Au at 2.74–3.39 Å", -0.13]]}, "structures_in_PBEsol": {"about": "Of the main states. Atoms are given in Å from the guest, with z along the line, and at the core y normal to {111}. The crystal's nearest neighbours are 2.89 Å apart. A Löwdin charge depends on its basis, and suits only a comparison of the two places.", "clean_core": {"atoms_unlike_the_crystal's_by_common_neighbour_analysis_in_5.00_ang_of_line": {"hcp": 10, "other": 9}}, "at_the_core": {"ang_from_the_core's_middle": 0.9, "side": "the extra half-plane's (compressed)", "clean_site's_Voronoi_volume_percent_over_the_crystal's": -1.0, "nearest_atoms": "12 Au at 2.72–2.94 Å", "ang_off_its_site": 0.04, "host_atoms_that_moved_over_0.3_bonds": 0, "Lowdin_charge_e": 0.18, "moment_added_to_the_cell_muB": 0.0, "atoms": ["Ti 0.00 0.00 0.00", "Au -2.72 0.01 0.04", "Au 2.72 0.00 0.03", "Au 0.00 2.34 1.52", "Au -1.36 0.00 -2.47", "Au 1.37 0.01 2.46", "Au -1.37 0.02 2.46", "Au 1.36 0.00 -2.47", "Au -1.39 -2.38 -0.74", "Au 1.38 -2.38 -0.74", "Au 1.47 2.35 -0.96", "Au -1.48 2.35 -0.96", "Au 0.00 -2.38 1.72", "Au 0.00 -2.43 -3.26", "Au -2.81 -2.43 1.79", "Au 2.81 -2.44 1.79", "Au 3.14 2.38 1.46", "Au -3.15 2.40 1.45", "Au 0.00 2.38 -3.51"]}, "in_the_perfect_crystal": {"nearest_atoms": "12 Au at 2.84–2.85 Å", "ang_off_its_site": 0.0, "host_atoms_that_moved_over_0.3_bonds": 0, "Lowdin_charge_e": 0.19, "moment_added_to_the_cell_muB": 0.0, "atoms": ["Ti 0.00 0.00 0.00", "Au 0.00 -2.32 1.63", "Au 0.00 2.32 -1.63", "Au 2.84 0.00 0.00", "Au 1.42 -2.32 -0.83", "Au -2.84 0.00 0.00", "Au -1.42 2.32 0.83", "Au 1.42 0.00 -2.47", "Au -1.42 0.00 2.47", "Au -1.42 0.00 -2.47", "Au 1.42 0.00 2.47", "Au -1.42 -2.32 -0.83", "Au 1.42 2.32 0.83", "Au 2.90 -2.37 1.67", "Au -2.90 2.37 -1.67", "Au 2.90 2.37 -1.67", "Au -2.90 -2.37 1.67", "Au 0.00 -2.37 -3.36", "Au 0.00 2.37 3.36"]}}, "notes_on_the_results": {"doubts": ["The defect is hardly bound or is repelled, so the value is only that of the best place tried, 1 Å from the core's middle, and would tend to zero farther out."]}, "run_times": ["PBEsol relaxation of the host alone in the dipole's cell, with a search for lower electronic states, in our DFT code (744 atoms): 308 s on one H100.", "a search of a defect's sites and shapes, with the learned potential PET-MAD, 2 runs (288 to 744 atoms): 95 to 142 s each on 16 vCPUs (Intel Xeon).", "PBEsol relaxation of the defect in the dipole's cell, with a search for lower electronic states, in our DFT code, 6 runs (744 atoms): 288 to 313 s each on one H100.", "PBEsol single point of the host alone in the dipole's cell, on a finer mesh, in our DFT code (744 atoms): 249 s on one H100.", "PBEsol single point of the defect in the dipole's cell, on a finer mesh, in our DFT code, 3 runs (744 atoms): 178 to 335 s each on one H100.", "r²SCAN single point of the defect in the dipole's cell, with a search for lower electronic states, in our DFT code (744 atoms): 628 s on one H100.", "r²SCAN single point of the host alone in the dipole's cell, with a search for lower electronic states, in our DFT code (744 atoms): 338 s on one H100.", "RPBE single point of the defect in the dipole's cell, with a search for lower electronic states, in our DFT code (744 atoms): 536 s on one H100.", "RPBE single point of the host alone in the dipole's cell, with a search for lower electronic states, in our DFT code (744 atoms): 200 s on one H100.", "PBEsol relaxation of the host alone in the perfect supercell, with a search for lower electronic states, in our DFT code (288 atoms): 30 s on one H100.", "PBEsol relaxation of the defect in the perfect supercell, with a search for lower electronic states, in our DFT code (288 atoms): 41 s on one H100.", "PBEsol single point of the host alone in the perfect supercell, on a finer mesh, in our DFT code (288 atoms): 30 s on one H100.", "PBEsol single point of the defect in the perfect supercell, on a finer mesh, in our DFT code (288 atoms): 36 s on one H100.", "r²SCAN single point of the defect in the perfect supercell, with a search for lower electronic states, in our DFT code (288 atoms): 77 s on one H100.", "r²SCAN single point of the host alone in the perfect supercell, with a search for lower electronic states, in our DFT code (288 atoms): 42 s on one H100.", "RPBE single point of the defect in the perfect supercell, with a search for lower electronic states, in our DFT code (288 atoms): 41 s on one H100.", "RPBE single point of the host alone in the perfect supercell, with a search for lower electronic states, in our DFT code (288 atoms): 31 s on one H100."]}